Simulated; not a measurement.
{"material": "Pm-3m LiTl(111) on P6₃/mmc K₃Bi(10-10)", "family": "metals on semiconductors and insulators", "design": {"substrate": "K3Bi", "film": "LiTl", "fit": 1}, "method": "One abrupt interface between two stoichiometric slabs in vacuum, at 0 K, with the film strained to the substrate. Indices are on the axes of each space group's standard setting. Each crystal was relaxed beforehand in r²SCAN+rVV10 in VASP. The learned potential PET-MAD ranked its faces and endings, and with D3 chose the arrangement, and but for magnetic metals and some other magnets set the film's thinning and inner displacements and each slab's far face, which DFT holds as they are. r²SCAN+rVV10 in our DFT code (PAW, 480 eV, dipole correction) relaxed up to 6 Å on each side of the interface, and the same atoms of each slab alone, for up to three pairs of endings. The values are those of the pair with the highest work of separation less the cost of its two cuts, which is the potential's. Band edges are those of the unstrained bulk crystals in HSE06, plus any spin–orbit shift, lined up by the atoms' potentials in each slab's middle, and followed to the interface along any field there. The spin–orbit shifts of K₃Bi are HSE06's own, on that build. They're how far the whole zone's edges move, against the mean potential, when the coupling is turned on.", "check_against_measurements": {"summary": "The barriers were compared with published measurements on 249 pairs, whatever face was measured and with a pair's two barriers related by its measured gap, and were 0.45 eV off for electrons and 0.53 for holes (root mean square), with the largest misses on wide gaps. Their differences between two substrates under one metal beat predicting none, though for electrons only narrowly without the gaps of over 5 eV, but those between two metals on one substrate didn't: they were 0.44 eV off against 0.38, though 70% of those measured at 0.2 eV or more had the right sign. The works were compared with those of 62 pairs, mostly from liquid drops on ceramics or glass and then raised by 28% (the median by which the solid metals' calculated surface energies exceed their liquids' measured surface tensions), and were 0.76 J/m² too high on average, most of all on nitrides, SiC and diamond, and their differences were worse than predicting none (1.04 against 0.54 J/m²). The dipole is unchecked. Where two metals' barriers were calculated to differ by 0.65 eV or more, the measured difference was typically a third of that, so a ranking of metals is the calculation's, and may not hold in real contacts. The 25 electron barriers that were calculated at 0.6 eV or less, with 1.5 eV or more for holes, were 0.5 eV too low on average. About a fifth of the library was added after this comparison: most of its magnets, ordered alloys and semimetals, every crystal of over 24 atoms, and those with Pr, Nd or a noble gas. Eleven electron barriers with those metals, seven of them Cr's, were then 0.77 eV off, or 0.43 without Cr on BN, which was 2.2 eV too low. Three more were stopped unfinished.", "properties": {"electron barrier": {"bar": "missed, with an error in a change of substrate of 0.63 eV, against a bar of 0.40 and 1.31 for predicting no change", "least_change_taken_as_resolved": "0.65 eV"}, "hole barrier": {"bar": "missed, with an error in a change of substrate of 0.80 eV, against a bar of 0.40 and 1.71 for predicting no change", "least_change_taken_as_resolved": "0.8 eV"}}, "failed": {"a barrier's change between two metals on one substrate": "an error of 0.44 eV, against a bar of 0.40 and 0.38 for predicting no change", "work of separation": "an error in a change of 1.04 J/m², against a bar of 0.45 and 0.54 for predicting no change"}}, "known_limit": "Against measurements of liquid metals on crystals with a gap, this method's works of separation did worse than predicting no change. They are those of ideal, clean faces, and can be many times the measured ones, above all on diamond, SiC and nitrides.", "warnings": ["Nothing tests how far the two crystals would react in time, or whether this interface could be grown. Other faces, endings or oxygen contents can give very different values."], "caution": "Some of these results are doubtful; see the notes after them.", "substrate": {"formula": "K3Bi", "space_group": "P6_3/mmc", "lattice_lengths_A": [6.129, 6.129, 10.856], "face": "(10-10)", "cells_in_the_ending": 1, "outer_planes_before_relaxing": "K, K₂Bi at 1.8 Å (the cut goes through a plane of K₂, and leaves it partly filled, with K)", "on_the_relaxed_bare_face": "each element's outermost atom lies at a depth of 0.0 Å for K and 1.8 Å for Bi", "hse06_gap_eV": 0.06, "r2scan_rvv10_gap_without_spin_orbit_coupling_eV": 0.44, "spin_orbit_coupling_included": true, "bare_ionisation_energy_eV": 2.24, "bare_electron_affinity_eV": 2.17}, "film": {"formula": "LiTl", "space_group": "Pm-3m", "lattice_lengths_A": [3.43, 3.43, 3.43], "face": "(111)", "cells_in_the_ending": 1, "outer_planes_before_relaxing": "Tl, Li at 1.0 Å, Tl at 2.0 Å, Li at 3.0 Å", "on_the_relaxed_bare_face": "each element's outermost atom lies at a depth of 0.0 Å for Tl and 1.2 Å for Li", "note": "The lattice lengths are the unstrained crystal's, and the bare levels the strained film's.", "bare_work_function_eV": 3.94}, "fit": "7 cells of LiTl(111) on 2 of K₃Bi(10-10), with [12-3] along [1-210], in 133.1 Å² and 164 atoms; the film is strained by −2.3% and −4.5% in the plane and +1.8% along its normal", "values": {"electron_barrier_eV": -0.35, "hole_barrier_eV": 0.42, "work_of_separation_J_per_m2": 0.63, "shortest_distance_across_A": 3.05, "interface_dipole_eV": 2.12}, "standard_errors": {"electron_barrier_eV": 0.35, "hole_barrier_eV": 0.35, "interface_dipole_eV": 0.35}, "definitions": {"electron_barrier_eV": "The substrate's conduction edge less the Fermi level.", "hole_barrier_eV": "The Fermi level less the substrate's valence edge.", "work_of_separation_J_per_m2": "The energy to part the interface into two relaxed slabs, with the film still strained.", "shortest_distance_across_A": "The shortest distance between an atom of the substrate and one of the film.", "interface_dipole_eV": "How far joining raises the film's levels against the substrate's, from where a common vacuum level puts them.", "standard_errors": "Rough allowances for tied endings, a field in a slab, charge in r²SCAN's bands or a semimetal's gap on the k-mesh. They aren't statistical, and leave out the method's own error."}, "search": ["the learned potential PET-MAD, with D3's dispersion, relaxed 32 placings of 2 pairs of endings, and has a work of separation of 0.65 J/m² for this one", "K₃Bi ends, before relaxing and in one cell of its face, in K, K₂Bi at 1.8 Å (the cut goes through a plane of K₂, and leaves it partly filled, with K)", "LiTl ends, before relaxing and in one cell of its face, in Tl, Li at 1.0 Å, Tl at 2.0 Å, Li at 3.0 Å"], "other_endings": ["in the same DFT with LiTl ending in Li, Tl at 1.0 Å, Li at 2.0 Å, Tl at 3.0 Å, which ranks 0.06 J/m² behind: electron barrier −0.46 eV, hole barrier 0.52 eV, dipole +1.49 eV and work of separation 0.57 J/m², with a bare work function of 3.20 eV for LiTl and Li–Bi nearest across (its joined cell's furthest atom, of Li, moved 3.01 Å; less sure, for charge in r²SCAN's own bands, a negative barrier, a rearranged joined cell and the start of a reaction or of mixing)"], "bonding": "shortest distance across 3.05 Å (Tl–Bi, the film's atom first); contacts within 1.17 times their covalent radii and 0.7 Å of both atoms' shortest: Tl–Bi 2.3 per nm² at 3.05–3.17 Å, Li–K 3.8 per nm² at 3.38–3.85 Å, Tl–K 12.8 per nm² at 3.41–3.91 Å", "structure": {"cell_A": [[-12.257, 0.0, 0.0], [-6.129, -10.856, 0.0], [0.0, 0.0, 51.84]], "symbols": "K K K Bi K K Bi K K K K Bi K K Bi K K K K Bi K K Bi K K K K Bi K K Bi K K K K Bi K K Bi K K K K Bi K K Bi K K K K Bi K K Bi K K K K Bi K K Bi K K K K Bi K K Bi K K K K Bi K K Bi K Li Tl Li Tl Li Tl Li Tl Li Tl Li Tl Li Tl Li Tl Li Tl Li Tl Li Tl Li Tl Li Tl Li Tl Li Tl Li Tl Li Tl Li Tl Li Tl Li Tl Li Tl Li Tl Li Tl Li Tl Li Tl Li Tl Li Tl Li Tl Li Tl Li Tl Li Tl Li Tl Li Tl Li Tl Li Tl Li Tl Li Tl Li Tl Li Tl Li Tl Li Tl Li Tl", "substrate_atoms": 80, "positions_from_the_learned_potential_A": [[-9.19, -2.71, 6.66], [-6.13, -6.26, 8.39], [-6.13, -10.02, 8.39], [-6.13, -2.71, 8.52], [-9.2, -4.53, 10.22], [-9.2, -0.9, 10.23], [-9.19, -8.14, 10.02], [-6.13, -2.72, 12.03], [-6.13, -8.14, 11.89], [-9.19, -6.33, 13.72], [-9.19, -9.96, 13.72], [-9.19, -2.71, 13.72], [-12.26, -4.53, 15.49], [-12.26, -0.9, 15.49], [-12.26, -8.14, 15.49], [-9.19, -2.71, 17.26], [-9.19, -8.14, 17.26], [-6.13, -6.33, 19.03], [-6.13, -9.96, 19.03], [-6.13, -2.71, 19.03], [-9.19, -4.53, 20.8], [-9.19, -0.9, 20.8], [-9.19, -8.14, 20.8], [-6.13, -2.71, 22.57], [-6.13, -8.14, 22.57], [-9.19, -6.33, 24.34], [-9.19, -9.96, 24.34], [-9.19, -2.71, 24.34], [-12.26, -4.53, 26.11], [-12.26, -0.9, 26.11], [-12.26, -8.14, 26.11], [-9.2, -2.69, 28.03], [-9.12, -8.34, 27.83], [-6.29, -6.28, 29.72], [-17.88, -10.25, 29.68], [-6.13, -2.6, 29.6], [-8.93, -4.33, 31.66], [-8.01, -0.57, 32.15], [-9.45, -7.92, 31.23], [-12.69, -6.06, 32.47], [-3.06, -2.71, 6.66], [-12.26, -6.26, 8.39], [-12.26, -10.02, 8.39], [-12.25, -2.71, 8.52], [-3.07, -4.53, 10.22], [-3.07, -0.9, 10.23], [-15.32, -8.14, 10.02], [-12.26, -2.72, 12.03], [-12.26, -8.14, 11.89], [-15.32, -6.33, 13.72], [-15.32, -9.96, 13.72], [-3.06, -2.71, 13.72], [-6.13, -4.53, 15.49], [-6.13, -0.9, 15.49], [-6.13, -8.14, 15.49], [-3.06, -2.71, 17.26], [-15.32, -8.14, 17.26], [-12.26, -6.33, 19.03], [-12.26, -9.96, 19.03], [-12.26, -2.71, 19.03], [-3.06, -4.53, 20.8], [-3.06, -0.9, 20.8], [-15.32, -8.14, 20.8], [-12.26, -2.71, 22.57], [-12.26, -8.14, 22.57], [-15.32, -6.33, 24.34], [-15.32, -9.96, 24.34], [-3.06, -2.71, 24.34], [-6.13, -4.53, 26.11], [-6.13, -0.9, 26.11], [-6.13, -8.14, 26.11], [-3.1, -2.85, 27.95], [-15.35, -7.94, 27.82], [-12.08, -6.32, 29.27], [-12.35, -9.87, 29.59], [-12.35, -2.9, 29.81], [-3.86, -4.32, 31.82], [-3.15, -0.72, 31.29], [-15.39, -8.05, 31.24], [-6.34, -8.72, 32.98], [-5.05, -8.1, 45.18], [-15.57, -6.02, 44.24], [-14.7, -8.6, 43.28], [-5.08, -8.08, 42.31], [-15.59, -6.01, 41.26], [-14.73, -8.59, 40.28], [-5.1, -8.05, 39.28], [-15.62, -6.06, 38.21], [-14.72, -8.62, 37.18], [-5.1, -7.98, 36.23], [-3.4, -5.86, 35.31], [-14.93, -8.52, 34.24], [-4.17, -3.45, 45.18], [-2.44, -1.37, 44.24], [-13.82, -3.95, 43.28], [-4.2, -3.43, 42.31], [-2.46, -1.36, 41.26], [-13.85, -3.94, 40.28], [-4.19, -3.42, 39.23], [-2.52, -1.34, 38.0], [-13.9, -4.0, 37.37], [-4.3, -3.34, 36.16], [-1.95, -0.81, 34.92], [-13.94, -3.6, 34.48], [-12.93, -6.55, 45.18], [-11.19, -4.47, 44.24], [-10.32, -7.05, 43.28], [-12.96, -6.53, 42.31], [-11.21, -4.46, 41.26], [-10.35, -7.04, 40.28], [-12.98, -6.51, 39.23], [-11.19, -4.45, 38.24], [-10.35, -6.99, 37.13], [-13.04, -6.51, 36.11], [-11.27, -4.53, 35.37], [-9.93, -7.18, 34.16], [-12.05, -1.9, 45.18], [-16.44, -10.68, 44.24], [-9.45, -2.4, 43.28], [-12.08, -1.88, 42.31], [-16.47, -10.66, 41.26], [-9.47, -2.39, 40.28], [-12.13, -1.85, 39.34], [-16.49, -10.61, 38.25], [-9.42, -2.3, 37.35], [-12.09, -1.93, 36.44], [-16.71, -10.65, 35.36], [-9.68, -2.43, 34.45], [-8.55, -5.0, 45.18], [-6.81, -2.92, 44.24], [-5.94, -5.5, 43.28], [-8.58, -4.98, 42.31], [-6.84, -2.91, 41.26], [-5.97, -5.49, 40.28], [-8.6, -4.97, 39.27], [-6.83, -2.89, 38.29], [-6.02, -5.48, 37.33], [-8.58, -4.86, 36.19], [-6.9, -2.83, 35.27], [-6.18, -5.46, 34.27], [-7.67, -0.35, 45.18], [-12.07, -9.13, 44.24], [-5.07, -0.85, 43.28], [-7.7, -0.33, 42.31], [-12.09, -9.11, 41.26], [-5.1, -0.84, 40.28], [-7.72, -0.28, 39.19], [-12.08, -9.06, 38.16], [-5.23, -0.79, 37.28], [-7.77, -0.29, 35.92], [-12.13, -9.04, 35.18], [-4.91, -0.86, 34.3], [-9.42, -9.66, 45.18], [-7.69, -7.58, 44.24], [-6.82, -10.16, 43.28], [-9.45, -9.63, 42.31], [-7.71, -7.56, 41.26], [-6.85, -10.14, 40.28], [-9.5, -9.68, 39.27], [-7.79, -7.6, 38.42], [-6.84, -10.06, 37.24], [-9.5, -9.63, 36.17], [-7.7, -7.52, 35.76], [-12.16, -1.59, 32.7]], "relaxed_positions_A": [[-9.19, -2.71, 6.66], [-6.13, -6.26, 8.39], [-6.13, -10.02, 8.39], [-6.13, -2.71, 8.52], [-9.2, -4.53, 10.22], [-9.2, -0.9, 10.23], [-9.19, -8.14, 10.02], [-6.13, -2.72, 12.03], [-6.13, -8.14, 11.89], [-9.19, -6.33, 13.72], [-9.19, -9.96, 13.72], [-9.19, -2.71, 13.72], [-12.26, -4.53, 15.49], [-12.26, -0.9, 15.49], [-12.26, -8.14, 15.49], [-9.19, -2.71, 17.26], [-9.19, -8.14, 17.26], [-6.13, -6.33, 19.03], [-6.13, -9.96, 19.03], [-6.13, -2.71, 19.03], [-9.19, -4.53, 20.8], [-9.19, -0.9, 20.8], [-9.19, -8.14, 20.8], [-6.13, -2.71, 22.57], [-6.13, -8.14, 22.57], [-9.19, -6.33, 24.34], [-9.19, -9.96, 24.34], [-9.19, -2.71, 24.34], [-12.26, -4.53, 26.11], [-12.26, -0.9, 26.11], [-12.26, -8.14, 26.11], [-9.21, -2.64, 28.0], [-9.13, -8.44, 27.81], [-6.31, -6.31, 29.7], [-17.88, -10.24, 29.67], [-6.14, -2.6, 29.58], [-8.94, -4.32, 31.65], [-7.95, -0.54, 32.17], [-9.44, -7.92, 31.18], [-12.68, -6.08, 32.44], [-3.06, -2.71, 6.66], [-12.26, -6.26, 8.39], [-12.26, -10.02, 8.39], [-12.25, -2.71, 8.52], [-3.07, -4.53, 10.22], [-3.07, -0.9, 10.23], [-15.32, -8.14, 10.02], [-12.26, -2.72, 12.03], [-12.26, -8.14, 11.89], [-15.32, -6.33, 13.72], [-15.32, -9.96, 13.72], [-3.06, -2.71, 13.72], [-6.13, -4.53, 15.49], [-6.13, -0.9, 15.49], [-6.13, -8.14, 15.49], [-3.06, -2.71, 17.26], [-15.32, -8.14, 17.26], [-12.26, -6.33, 19.03], [-12.26, -9.96, 19.03], [-12.26, -2.71, 19.03], [-3.06, -4.53, 20.8], [-3.06, -0.9, 20.8], [-15.32, -8.14, 20.8], [-12.26, -2.71, 22.57], [-12.26, -8.14, 22.57], [-15.32, -6.33, 24.34], [-15.32, -9.96, 24.34], [-3.06, -2.71, 24.34], [-6.13, -4.53, 26.11], [-6.13, -0.9, 26.11], [-6.13, -8.14, 26.11], [-3.1, -2.9, 27.92], [-15.35, -7.89, 27.8], [-12.09, -6.33, 29.24], [-12.36, -9.85, 29.59], [-12.35, -2.88, 29.72], [-3.91, -4.35, 31.85], [-3.14, -0.75, 31.29], [-15.39, -8.06, 31.22], [-6.32, -8.75, 32.97], [-5.04, -8.12, 45.25], [-15.56, -6.04, 44.3], [-14.69, -8.62, 43.35], [-5.07, -8.1, 42.38], [-15.58, -6.03, 41.33], [-14.72, -8.61, 40.35], [-5.1, -8.07, 39.35], [-15.61, -6.07, 38.25], [-14.72, -8.63, 37.2], [-5.09, -7.97, 36.25], [-3.45, -5.84, 35.35], [-14.88, -8.47, 34.23], [-4.16, -3.47, 45.25], [-2.43, -1.39, 44.3], [-13.81, -3.97, 43.35], [-4.19, -3.45, 42.38], [-2.45, -1.37, 41.33], [-13.84, -3.95, 40.35], [-4.19, -3.44, 39.3], [-2.52, -1.34, 38.15], [-13.89, -4.01, 37.39], [-4.27, -3.31, 36.19], [-2.02, -0.81, 34.97], [-13.94, -3.62, 34.49], [-12.92, -6.57, 45.25], [-11.18, -4.49, 44.3], [-10.31, -7.07, 43.35], [-12.95, -6.55, 42.38], [-11.21, -4.48, 41.33], [-10.34, -7.06, 40.35], [-12.98, -6.51, 39.28], [-11.19, -4.42, 38.27], [-10.37, -6.98, 37.15], [-13.05, -6.5, 36.09], [-11.29, -4.49, 35.38], [-9.87, -7.26, 34.13], [-12.04, -1.92, 45.25], [-16.44, -10.69, 44.3], [-9.44, -2.42, 43.35], [-12.07, -1.89, 42.38], [-16.46, -10.68, 41.33], [-9.46, -2.4, 40.35], [-12.12, -1.86, 39.4], [-16.44, -10.6, 38.33], [-9.43, -2.28, 37.37], [-12.12, -1.88, 36.46], [-16.69, -10.62, 35.42], [-9.66, -2.4, 34.45], [-8.54, -5.02, 45.25], [-6.81, -2.94, 44.3], [-5.93, -5.52, 43.35], [-8.57, -5.0, 42.38], [-6.83, -2.93, 41.33], [-5.96, -5.5, 40.35], [-8.6, -4.97, 39.35], [-6.84, -2.9, 38.38], [-6.0, -5.44, 37.34], [-8.62, -4.86, 36.24], [-6.9, -2.82, 35.37], [-6.27, -5.48, 34.27], [-7.66, -0.37, 45.25], [-12.06, -9.14, 44.3], [-5.06, -0.87, 43.35], [-7.69, -0.34, 42.38], [-12.08, -9.13, 41.33], [-5.09, -0.85, 40.35], [-7.7, -0.29, 39.27], [-12.08, -9.02, 38.22], [-5.25, -0.8, 37.34], [-7.78, -0.26, 35.95], [-12.11, -9.04, 35.25], [-4.91, -0.85, 34.33], [-9.42, -9.67, 45.25], [-7.68, -7.59, 44.3], [-6.81, -10.17, 43.35], [-9.45, -9.65, 42.38], [-7.7, -7.58, 41.33], [-6.84, -10.16, 40.35], [-9.5, -9.67, 39.38], [-7.75, -7.56, 38.46], [-6.82, -10.07, 37.29], [-9.52, -9.65, 36.35], [-7.72, -7.56, 35.8], [-12.14, -1.74, 32.66]], "largest_force_eV_per_A": 0.023}, "notes_on_the_results": {"warnings": ["K₃Bi's bare levels, and so the dipole, are those of its partly filled plane, and may be far from a real surface's. So may the line-up, where the crystals hardly bond.", "Spin–orbit coupling may close or invert K₃Bi's gap, so its edges may be out by a few tenths of an eV.", "The Fermi level has reached r²SCAN's own conduction band, whose carriers hold it back, so the barriers are less sure. The edges are read just behind the relaxed atoms.", "A negative barrier's size isn't reliable, since the edges were corrected after the charge had settled, and the k-mesh misses the band's extremum. It means that there is little or no barrier, and that the other is about the gap.", "The joined cell has rearranged, moving an atom of K in K₃Bi by 2.2 Å and an atom of Tl in LiTl by 3.0 Å, and another search could end elsewhere.", "The crystals have begun to react or mix, and the values include that. These atoms have lost at least half of their shortest bonds to their own crystal, and are bonded to the other: 1 Tl of LiTl (from Li to Bi).", "The comparison with measurements had no search of the whole zone, and took every spin–orbit shift from r²SCAN, so it doesn't test how the edges of K₃Bi are found here."]}, "run_times": ["structure search with the learned potential PET-MAD and D3 (164 atoms): 229 s on 16 vCPUs (Intel Xeon).", "r²SCAN+rVV10 potentials and edges of a bulk crystal in our DFT code (8 atoms): 8 s on 16 vCPUs (AMD EPYC).", "HSE06 band edges of a bulk crystal in our DFT code (8 atoms): 17 s on 16 vCPUs (AMD EPYC).", "r²SCAN+rVV10 relaxation of a slab in our DFT code, 5 runs (80 to 164 atoms): 55 to 693 s each on 16 vCPUs (AMD EPYC).", "r²SCAN+rVV10 single point of a slab in our DFT code, 2 runs (164 atoms): 288 to 326 s each on 60 vCPUs (AMD EPYC).", "r²SCAN+rVV10 single point of a slab in our DFT code, 3 runs (80 to 84 atoms): 88 to 295 s each on 16 vCPUs (AMD EPYC, Intel Xeon).", "HSE06 band edges of K₃Bi, at listed points and over the zone, in our DFT code (8 atoms): 13 s on 16 vCPUs (Intel Xeon).", "HSE06 band edges of K₃Bi over the zone, without and with spin–orbit coupling, each started from r²SCAN, in our DFT code (8 atoms): 55 s on 16 vCPUs (Intel Xeon)."]}